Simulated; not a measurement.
{"formula": "MnTaS4", "space_group": "Pmn2_1", "property": "plasma frequency and Fermi velocity", "method": {"name": "r²SCAN+rVV10", "program": "The DFT code and BoltzTraP2 26.3.1", "known_error": "In our tests on 28 metals, its plasma frequencies missed the measured ones by 13% in the median and were mostly too high, most of all in the magnets Fe and FeSn, at 1.7 and 2.6 times the measured."}, "notes": ["BoltzTraP2 interpolated the bands from 225 irreducible k-points. The sums over the Fermi surface are at 300 K, without spin–orbit coupling. The plasma frequency is Drude's, unscreened. All electrons are taken to have one mean free path λ, which isn't calculated. Correlations that make electrons heavier are left out.", "These are the figures of the magnetic order that is given, and can change much with that order.", "The remaining notes are on the crystal's structure and ground state.", "Without a U, r²SCAN+rVV10 can turn an insulating sulfide or selenide with moments into a metal, as r²SCAN did GaV₄S₈ in our tests, though most such metals had no gap in HSE06 either.", "r²SCAN+rVV10 can give a metal moments that are too large, or that the real one lacks, and can choose the wrong order."], "caution": "The crystal's structure or ground state is in some doubt; see the notes after the results.", "values": {"plasma_frequency_eV": 2.18, "rms_fermi_velocity_1e5_m_per_s": 3.44, "resistivity_times_mean_free_path_1e-16_ohm_m2": 39.3, "lowest_plasma_frequency_eV": 0.4, "highest_plasma_frequency_eV": 3.52, "resistivity_times_mean_free_path_along_best_axis_1e-16_ohm_m2": 15.7, "resistivity_times_mean_free_path_along_worst_axis_1e-16_ohm_m2": 822, "spin_polarisation_of_current_percent": -18}, "structure": {"cell": {"a": 3.366, "b": 11.644, "c": 11.723}, "sites": [["Mn", "2a", 0, 0.0382, 0], ["Mn", "2a", 0, 0.2115, 0.4984], ["Ta", "2a", 0, 0.5316, 0.9969], ["Ta", "2a", 0, 0.7072, 0.5012], ["S", "2a", 0, 0.0448, 0.3891], ["S", "2a", 0, 0.1998, 0.8784], ["S", "2a", 0, 0.3715, 0.1331], ["S", "2a", 0, 0.374, 0.6192], ["S", "2a", 0, 0.5464, 0.3655], ["S", "2a", 0, 0.7097, 0.8818], ["S", "2a", 0, 0.8714, 0.1095], ["S", "2a", 0, 0.884, 0.6175]], "relaxed_in": "r²SCAN+rVV10", "starting_structure": "a guess, made by putting other elements into another crystal's structure, and relaxing or resizing it with learned potentials"}, "ground_state": {"method": "r²SCAN+rVV10", "program": "dft", "energy_above_hull_meV_per_atom": 32, "magnetic_order": "ferromagnetic", "kind_of_order_is_decided_in_this_method": false}, "notes_on_the_results": {"notes": ["The plasma frequency is 3.52 eV along a, 1.33 along b and 0.40 along c, with a root mean square of 2.18.", "The resistivity times λ is 15.7 × 10⁻¹⁶ Ω m² along a, 86.9 along b and 822 along c, with a harmonic mean of 39.3.", "The mean plasma frequency is 1.40 eV for the majority spin and 1.68 eV for the minority spin, which add in squares. In these sums the two spins have 0.16 and 0.14 states per eV and atom, with root-mean-square velocities of 3.03 and 3.85 × 10⁵ m/s. With one relaxation time, the current's spin polarisation is 18%, in favour of the minority spin.", "The remaining notes are on the crystal's structure and ground state.", "The magnetic order is undecided, since the lowest states are too close to rank with confidence."]}, "run_times": {"this_property": ["r²SCAN+rVV10 single point with band energies, 5 runs (24 atoms, 180 k-points, spin-polarised): from 90 s (bands at 40 k-points) to 3.6 min (bands at 320 k-points) on 16 vCPUs (AMD EPYC), summing to 12 min.", "BoltzTraP2, band interpolation and Boltzmann transport, 3 runs (24 atoms, 16 bands): from 3 s (225 irreducible k-points) to 4 s (99 irreducible k-points) on 4 vCPUs (AMD EPYC), summing to 11 s.", "Together these used 3.2 vCPU-hours."]}}